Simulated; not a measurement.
{"formula": "Ag3AsSe4", "space_group": "I-42m", "property": "plasma frequency and Fermi velocity", "method": {"name": "r²SCAN+rVV10", "program": "The DFT code and BoltzTraP2 26.3.1", "known_error": "In our tests on 28 metals, its plasma frequencies missed the measured ones by 13% in the median and were mostly too high, most of all in the magnets Fe and FeSn, at 1.7 and 2.6 times the measured."}, "notes": ["The remaining notes are on the crystal's structure and ground state.", "r²SCAN+rVV10 puts Cu's and Ag's filled d levels too high, so such a compound's gap is typically 0.6 to 1.1 eV too narrow, and can close."], "caution": "Some of these results are doubtful; see the notes after them.", "structure": {"cell": {"a": 5.969, "c": 11.518}, "sites": [["Ag", "2a", 0, 0, 0], ["Ag", "4d", 0, 0.5, 0.25], ["As", "2b", 0, 0, 0.5], ["Se", "8i", 0.2289, 0.2289, 0.3814]], "relaxed_in": "r²SCAN+rVV10", "starting_structure": "a guess, made by putting other elements into another crystal's structure, and relaxing or resizing it with learned potentials"}, "values": {"plasma_frequency_eV": null, "rms_fermi_velocity_1e5_m_per_s": null, "resistivity_times_mean_free_path_1e-16_ohm_m2": null}, "ground_state": {"method": "r²SCAN+rVV10", "program": "dft", "energy_above_hull_meV_per_atom": 58, "magnetic_order": "none"}, "notes_on_the_results": {"notes": ["BoltzTraP2 interpolated the bands from 13022 irreducible k-points. The sums over the Fermi surface are at 300 K, without spin–orbit coupling. The plasma frequency is Drude's, unscreened. All electrons are taken to have one mean free path λ, which isn't calculated. Correlations that make electrons heavier are left out. The figures below failed a check, so they are only a guide, and aren't given as values.", "The plasma frequency is 0.15 eV in the ab plane and 0.14 along c, with a root mean square of 0.15. The root-mean-square velocity is 4.04 × 10⁵ m/s.", "The resistivity times λ is 12000 × 10⁻¹⁶ Ω m² in the ab plane and 13000 along c, with a harmonic mean of 12000. A product of over 999 isn't given as a value, since it is only rough, and the k-mesh's noise can make it far too low.", "With under 0.02 states per eV and atom at the Fermi level the sums are unsure, since the k-meshes may miss or misjudge such small pockets of carriers. The valence and conduction bands overlap by next to nothing, if at all, so the number of carriers depends strongly on the temperature.", "These figures aren't quite converged: between the two densest k-meshes that were used, the lowest, the middle and the highest plasma frequency differ by 0.01, 0.01 and 0.01 eV, and their root mean square by 4%.", "A plasma frequency under 0.2 eV may be mostly the k-mesh's noise.", "The remaining notes are on the crystal's structure and ground state.", "Another structure of this formula, one built by analogy with a form of Ag₃PSe₄, in space group Pmn2_1, lies 19 meV per atom below the crystal."]}, "run_times": {"this_property": ["r²SCAN+rVV10 single point with band energies (8 atoms, 245 k-points, bands at 46 k-points): 21 s on 4 vCPUs (AMD EPYC).", "r²SCAN+rVV10 single point with band energies, 22 runs (8 atoms, 245 k-points): from 13 s (bands at 105 k-points) to 86 s (bands at 1,547 k-points) on 16 vCPUs (AMD EPYC), summing to 17 min.", "BoltzTraP2, band interpolation and Boltzmann transport, 5 runs (8 atoms, 4 bands): from 2 s (105 irreducible k-points) to 19 s (1,590 irreducible k-points) on 4 vCPUs (AMD EPYC), summing to 32 s.", "BoltzTraP2, band interpolation and Boltzmann transport, 2 runs (8 atoms, 4 bands): 1.8 min (4,641 irreducible k-points) and 12 min (13,022 irreducible k-points) on 32 vCPUs.", "Together these used 12 vCPU-hours."]}}